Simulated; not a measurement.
{"material": "P6₃/mmc Ti₂AlN(0001) on R-3m AgScO₂(0001)", "family": "metals on semiconductors and insulators", "design": {"substrate": "AgScO2", "film": "Ti2AlN", "fit": 1}, "method": "One abrupt interface between two stoichiometric slabs in vacuum, at 0 K, with the film strained to the substrate. Indices are on the axes of each space group's standard setting. Each crystal was relaxed beforehand in r²SCAN+rVV10 in VASP. The learned potential PET-MAD ranked its faces and endings, and with D3 chose the arrangement, and but for magnetic metals and some other magnets set the film's thinning and inner displacements and each slab's far face, which DFT holds as they are. r²SCAN+rVV10 in our DFT code (PAW, 480 eV, dipole correction) relaxed up to 6 Å on each side of the interface, and the same atoms of each slab alone, for up to three pairs of endings. The values are those of the pair with the highest work of separation less the cost of its two cuts, which is the potential's less what the bare slabs gain in DFT. Band edges are those of the unstrained bulk crystals in HSE06, plus any spin–orbit shift from r²SCAN in VASP, lined up by the atoms' potentials in each slab's middle, and followed to the interface along any field there.", "check_against_measurements": {"summary": "The barriers were compared with published measurements on 249 pairs, whatever face was measured and with a pair's two barriers related by its measured gap, and were 0.45 eV off for electrons and 0.53 for holes (root mean square), with the largest misses on wide gaps. Their differences between two substrates under one metal beat predicting none, though for electrons only narrowly without the gaps of over 5 eV, but those between two metals on one substrate didn't: they were 0.44 eV off against 0.38, though 70% of those measured at 0.2 eV or more had the right sign. The works were compared with those of 62 pairs, mostly from liquid drops on ceramics or glass and then raised by 28% (the median by which the solid metals' calculated surface energies exceed their liquids' measured surface tensions), and were 0.76 J/m² too high on average, most of all on nitrides, SiC and diamond, and their differences were worse than predicting none (1.04 against 0.54 J/m²). The dipole is unchecked. Where two metals' barriers were calculated to differ by 0.65 eV or more, the measured difference was typically a third of that, so a ranking of metals is the calculation's, and may not hold in real contacts. The 25 electron barriers that were calculated at 0.6 eV or less, with 1.5 eV or more for holes, were 0.5 eV too low on average. About a fifth of the library was added after this comparison: most of its magnets, ordered alloys and semimetals, every crystal of over 24 atoms, and those with Pr, Nd or a noble gas. Eleven electron barriers with those metals, seven of them Cr's, were then 0.77 eV off, or 0.43 without Cr on BN, which was 2.2 eV too low. Three more were stopped unfinished.", "properties": {"electron barrier": {"bar": "missed, with an error in a change of substrate of 0.63 eV, against a bar of 0.40 and 1.31 for predicting no change", "least_change_taken_as_resolved": "0.65 eV"}, "hole barrier": {"bar": "missed, with an error in a change of substrate of 0.80 eV, against a bar of 0.40 and 1.71 for predicting no change", "least_change_taken_as_resolved": "0.8 eV"}}, "failed": {"a barrier's change between two metals on one substrate": "an error of 0.44 eV, against a bar of 0.40 and 0.38 for predicting no change", "work of separation": "an error in a change of 1.04 J/m², against a bar of 0.45 and 0.54 for predicting no change"}}, "known_limit": "Against measurements of liquid metals on crystals with a gap, this method's works of separation did worse than predicting no change. They are those of ideal, clean faces, and can be many times the measured ones, above all on diamond, SiC and nitrides. Our DFT code often warns that a k-mesh, which is shifted off Γ, lacks the crystal's symmetry. For 107 bulk crystals with that warning, the HSE06 gaps were within 0.1 eV of VASP's. Its effect on the slabs is untested.", "warnings": ["Nothing tests how far the two crystals would react in time, or whether this interface could be grown. Other faces, endings or oxygen contents can give very different values."], "caution": "Some of these results are doubtful; see the notes after them.", "substrate": {"formula": "AgScO2", "space_group": "R-3m", "lattice_lengths_A": [3.199, 3.199, 18.572], "face": "(0001)", "cells_in_the_ending": 2, "outer_planes_before_relaxing": "Ag, O₂ at 2.1 Å", "on_the_relaxed_bare_face": "each element's outermost atom lies at a depth of 0.0 Å for Ag, 1.4 Å for O and 2.4 Å for Sc", "hse06_gap_eV": 3.52, "r2scan_rvv10_gap_without_spin_orbit_coupling_eV": 2.52, "spin_orbit_coupling_included": true, "bare_ionisation_energy_eV": 4.56, "bare_electron_affinity_eV": 1.03}, "film": {"formula": "Ti2AlN", "space_group": "P6_3/mmc", "lattice_lengths_A": [2.975, 2.975, 13.605], "face": "(0001)", "cells_in_the_ending": 1, "outer_planes_before_relaxing": "Ti, N at 1.2 Å, Ti at 2.3 Å", "on_the_relaxed_bare_face": "each element's outermost atom lies at a depth of 0.0 Å for Ti, 1.1 Å for N and 4.4 Å for Al", "note": "The lattice lengths are the unstrained crystal's, and the bare levels the strained film's.", "bare_work_function_eV": 4.91}, "fit": "13 cells of Ti₂AlN(0001) on 12 of AgScO₂(0001), with [7-5-20] along [01-10], in 106.4 Å² and 248 atoms; the film is strained by +3.3% and +3.3% in the plane and −1.7% along its normal", "values": {"electron_barrier_eV": 2.72, "hole_barrier_eV": 0.8, "work_of_separation_J_per_m2": 2.45, "shortest_distance_across_A": 2.64, "interface_dipole_eV": 1.15}, "standard_errors": {}, "definitions": {"electron_barrier_eV": "The substrate's conduction edge less the Fermi level.", "hole_barrier_eV": "The Fermi level less the substrate's valence edge.", "work_of_separation_J_per_m2": "The energy to part the interface into two relaxed slabs, with the film still strained.", "shortest_distance_across_A": "The shortest distance between an atom of the substrate and one of the film.", "interface_dipole_eV": "How far joining raises the film's levels against the substrate's, from where a common vacuum level puts them."}, "search": ["the learned potential PET-MAD, with D3's dispersion, relaxed 32 placings of 2 pairs of endings, and has a work of separation of 2.81 J/m² for this one", "AgScO₂(0001) is made neutral by a partly filled outer plane, and ends, before relaxing and in 2 cells of its face, in Ag, O₂ at 2.1 Å", "Ti₂AlN ends, before relaxing and in one cell of its face, in Ti, N at 1.2 Å, Ti at 2.3 Å"], "other_endings": ["in the same DFT with Ti₂AlN ending in Al, Ti at 2.2 Å, which ranks 0.19 J/m² behind: electron barrier 2.20 eV, hole barrier 1.32 eV, dipole +0.76 eV and work of separation 2.26 J/m², with a bare work function of 4.00 eV for Ti₂AlN and Al–Ag nearest across (its joined cell's furthest atom, of Ag, moved 2.61 Å; less sure, for states deep in a bare slab's gap, a rearranged joined cell and a rearranged bare slab)"], "bonding": "shortest distance across 2.64 Å (Ti–Ag, the film's atom first); contacts within 1.17 times their covalent radii and 0.7 Å of both atoms' shortest: Ti–Ag 16.9 per nm² at 2.64–3.06 Å", "structure": {"cell_A": [[-9.598, 5.541, 0.0], [-9.598, -5.541, 0.0], [0.0, 0.0, 44.8]], "symbols": "Ag O O Sc Sc O O Ag Ag O O Sc Sc O O Ag Ag O O Sc Sc O O Ag Ag O O Sc Sc O O Ag Ag O O Sc Sc O O Ag Ag O O Sc Sc O O Ag Ag O O Sc Sc O O Ag Ag O O Sc Sc O O Ag Ag O O Sc Sc O O Ag Ag O O Sc Sc O O Ag Ag O O Sc Sc O O Ag Ag O O Sc Sc O O Ag Ag O O Sc Sc O O Ag Ag O O Sc Sc O O Ag Ag O O Sc Sc O O Ag Ag O O Sc Sc O O Ag Ag O O Sc Sc O O Ag Ag O O Sc Sc O O Ag Al Ti N Ti Al Ti N Ti Al Ti N Ti Al Ti N Ti Al Ti N Ti Al Ti N Ti Al Ti N Ti Al Ti N Ti Al Ti N Ti Al Ti N Ti Al Ti N Ti Al Ti N Ti Al Ti N Ti Al Ti N Ti Al Ti N Ti Al Ti N Ti Al Ti N Ti Al Ti N Ti Al Ti N Ti Al Ti N Ti Al Ti N Ti Al Ti N Ti Al Ti N Ti Al Ti N Ti Al Ti N Ti Al Ti N Ti", "substrate_atoms": 144, "positions_from_the_learned_potential_A": [[-4.7, -0.86, 7.1], [-3.21, -0.0, 8.58], [-11.18, -2.76, 8.49], [-1.62, 0.92, 9.51], [-4.78, 0.94, 9.63], [-4.83, -0.94, 10.6], [-12.77, -3.68, 10.59], [-3.2, 1.85, 12.65], [-4.8, -0.92, 12.65], [-3.2, 1.85, 14.72], [-4.8, -0.92, 14.72], [-11.2, -2.77, 15.74], [-3.2, -0.0, 15.74], [-4.8, 0.92, 16.77], [-11.2, -4.62, 16.77], [-1.6, 0.92, 18.84], [-4.8, 0.92, 18.84], [-11.19, -4.59, 20.89], [-4.82, 0.92, 20.91], [-4.81, -0.91, 22.06], [-3.22, 1.86, 21.87], [-3.17, 0.04, 22.94], [-6.44, 0.03, 22.99], [-1.9, 0.8, 24.62], [-9.5, -3.63, 7.1], [-8.01, -2.77, 8.58], [-6.38, 0.01, 8.49], [-6.42, -1.85, 9.51], [-9.58, -1.83, 9.63], [-9.63, -3.71, 10.6], [-7.97, -0.91, 10.59], [-8.0, -0.92, 12.65], [-9.6, -3.69, 12.65], [-8.0, -0.92, 14.72], [-9.6, -3.69, 14.72], [-6.4, -0.0, 15.74], [-8.0, -2.77, 15.74], [-9.6, -1.85, 16.77], [-6.4, -1.85, 16.77], [-6.4, -1.85, 18.84], [-9.6, -1.85, 18.84], [-6.37, -1.81, 20.89], [-9.58, -1.87, 20.91], [-9.59, -3.69, 22.0], [-7.98, -0.93, 21.95], [-7.94, -2.8, 22.92], [-11.23, -2.77, 22.97], [-6.48, -3.34, 24.59], [-11.1, -0.86, 7.1], [-9.61, -0.0, 8.58], [-7.98, 2.78, 8.49], [-8.02, 0.92, 9.51], [-11.18, 0.94, 9.63], [-11.23, -0.94, 10.6], [-9.57, 1.87, 10.59], [-9.6, 1.85, 12.65], [-11.2, -0.92, 12.65], [-9.6, 1.85, 14.72], [-11.2, -0.92, 14.72], [-8.0, 2.77, 15.74], [-9.6, -0.0, 15.74], [-11.2, 0.92, 16.77], [-8.0, 0.92, 16.77], [-8.0, 0.92, 18.84], [-11.2, 0.92, 18.84], [-7.98, 0.93, 20.89], [-11.23, 0.94, 20.9], [-11.16, -0.9, 21.91], [-9.62, 1.86, 21.85], [-9.58, 0.02, 22.9], [-12.78, -0.05, 22.95], [-8.38, 0.88, 24.59], [-6.3, 1.91, 7.1], [-4.81, 2.77, 8.58], [-12.78, 0.01, 8.49], [-12.82, -1.85, 9.51], [-15.98, -1.83, 9.63], [-6.43, 1.84, 10.6], [-14.37, -0.91, 10.59], [-14.4, -0.92, 12.65], [-6.4, 1.85, 12.65], [-14.4, -0.92, 14.72], [-6.4, 1.85, 14.72], [-12.8, -0.0, 15.74], [-4.8, 2.77, 15.74], [-16.0, -1.85, 16.77], [-12.8, -1.85, 16.77], [-12.8, -1.85, 18.84], [-6.4, 3.69, 18.84], [-12.77, -1.84, 20.87], [-6.41, 3.7, 20.88], [-6.39, 1.84, 21.96], [-14.37, -0.9, 21.84], [-14.4, -2.71, 22.93], [-8.03, 2.78, 22.96], [-12.54, -1.7, 24.61], [-12.7, 1.91, 7.1], [-11.21, 2.77, 8.58], [-9.58, -5.53, 8.49], [-9.62, 3.69, 9.51], [-3.18, -1.83, 9.63], [-12.82, 1.84, 10.6], [-1.58, -0.91, 10.59], [-11.2, 4.62, 12.65], [-12.8, 1.85, 12.65], [-11.2, 4.62, 14.72], [-12.8, 1.85, 14.72], [-9.6, 5.54, 15.74], [-11.2, 2.77, 15.74], [-12.8, 3.69, 16.77], [-9.6, 3.69, 16.77], [-9.6, 3.69, 18.84], [-12.8, 3.69, 18.84], [-9.59, 3.72, 20.87], [-3.24, -1.86, 20.93], [-12.79, 1.86, 22.09], [-1.63, -0.93, 21.86], [-11.15, 2.81, 22.94], [-4.87, -2.8, 22.97], [-9.59, 3.77, 24.59], [-17.5, -0.86, 7.1], [-16.01, -0.0, 8.58], [-4.79, -2.76, 8.49], [-14.42, 0.92, 9.51], [-7.98, -4.6, 9.63], [-8.03, 4.61, 10.6], [-6.38, -3.68, 10.59], [-16.0, 1.85, 12.65], [-8.0, 4.62, 12.65], [-16.0, 1.85, 14.72], [-8.0, 4.62, 14.72], [-14.4, 2.77, 15.74], [-16.0, -0.0, 15.74], [-17.6, 0.92, 16.77], [-14.4, 0.92, 16.77], [-14.4, 0.92, 18.84], [-17.6, 0.92, 18.84], [-14.33, 0.95, 20.88], [-8.03, -4.62, 20.88], [-17.59, -0.9, 21.92], [-15.98, 1.85, 21.76], [-15.98, 0.01, 22.89], [-9.62, 5.52, 22.95], [-15.62, -1.48, 24.59], [-8.04, 2.53, 37.7], [-9.77, 2.11, 35.5], [-9.28, 3.82, 34.36], [-8.05, 2.54, 33.24], [-9.77, 2.12, 31.06], [-8.05, 2.54, 28.89], [-9.29, 3.81, 27.83], [-9.75, 2.1, 26.69], [-5.09, 1.68, 37.7], [-6.82, 1.26, 35.5], [-6.32, 2.97, 34.36], [-5.09, 1.69, 33.24], [-6.82, 1.27, 31.06], [-5.09, 1.68, 28.86], [-6.34, 2.98, 27.8], [-6.78, 1.3, 26.67], [-2.13, 0.83, 37.7], [-3.86, 0.41, 35.5], [-12.97, -3.42, 34.36], [-2.14, 0.84, 33.24], [-3.86, 0.41, 31.06], [-2.14, 0.83, 28.87], [-12.95, -3.44, 27.77], [-3.84, 0.42, 26.62], [-7.3, -0.45, 37.7], [-9.03, -0.87, 35.5], [-8.54, 0.84, 34.36], [-7.31, -0.44, 33.24], [-9.03, -0.87, 31.06], [-7.3, -0.45, 28.85], [-8.52, 0.83, 27.79], [-9.03, -0.84, 26.63], [-4.35, -1.31, 37.7], [-6.08, -1.72, 35.5], [-5.58, -0.01, 34.36], [-4.35, -1.29, 33.24], [-6.08, -1.72, 31.06], [-4.35, -1.29, 28.83], [-5.58, -0.0, 27.75], [-6.06, -1.71, 26.65], [-10.99, 3.38, 37.7], [-12.72, 2.97, 35.5], [-2.63, -0.87, 34.36], [-11.0, 3.4, 33.24], [-12.72, 2.97, 31.06], [-11.02, 3.38, 28.86], [-2.64, -0.87, 27.74], [-12.72, 2.97, 26.6], [-6.56, -3.44, 37.7], [-8.29, -3.85, 35.5], [-7.8, -2.15, 34.36], [-6.57, -3.42, 33.24], [-8.29, -3.85, 31.06], [-6.57, -3.42, 28.84], [-7.79, -2.14, 27.72], [-8.3, -3.83, 26.62], [-13.21, 1.25, 37.7], [-14.94, 0.84, 35.5], [-14.44, 2.54, 34.36], [-13.21, 1.26, 33.24], [-14.94, 0.84, 31.06], [-13.23, 1.27, 28.82], [-14.45, 2.55, 27.71], [-14.97, 0.81, 26.62], [-10.25, 0.4, 37.7], [-11.98, -0.02, 35.5], [-11.49, 1.69, 34.36], [-10.26, 0.41, 33.24], [-11.98, -0.01, 31.06], [-10.27, 0.42, 28.86], [-11.51, 1.7, 27.74], [-11.99, -0.03, 26.66], [-15.42, -0.88, 37.7], [-7.55, 4.25, 35.5], [-16.66, 0.41, 34.36], [-15.43, -0.87, 33.24], [-7.55, 4.25, 31.06], [-15.43, -0.85, 28.86], [-16.67, 0.42, 27.72], [-7.6, 4.24, 26.7], [-12.47, -1.73, 37.7], [-14.2, -2.15, 35.5], [-13.71, -0.44, 34.36], [-12.48, -1.72, 33.24], [-14.2, -2.14, 31.06], [-12.47, -1.72, 28.87], [-13.7, -0.45, 27.75], [-14.19, -2.15, 26.72], [-9.52, -2.58, 37.7], [-11.25, -3.0, 35.5], [-10.75, -1.29, 34.36], [-9.52, -2.57, 33.24], [-11.25, -3.0, 31.06], [-9.51, -2.56, 28.84], [-10.76, -1.27, 27.76], [-11.26, -3.0, 26.68], [-18.38, -0.03, 37.7], [-0.91, -0.44, 35.5], [-10.01, -4.28, 34.36], [-18.38, -0.01, 33.24], [-0.91, -0.44, 31.06], [-18.37, 0.0, 28.87], [-10.01, -4.27, 27.79], [-0.91, -0.44, 26.74]], "relaxed_positions_A": [[-4.7, -0.86, 7.1], [-3.21, -0.0, 8.58], [-11.18, -2.76, 8.49], [-1.62, 0.92, 9.51], [-4.78, 0.94, 9.63], [-4.83, -0.94, 10.6], [-12.77, -3.68, 10.59], [-3.2, 1.85, 12.65], [-4.8, -0.92, 12.65], [-3.2, 1.85, 14.72], [-4.8, -0.92, 14.72], [-11.2, -2.77, 15.74], [-3.2, 0.0, 15.74], [-4.8, 0.92, 16.77], [-11.2, -4.62, 16.77], [-1.6, 0.92, 18.84], [-4.8, 0.92, 18.84], [-11.2, -4.59, 20.9], [-4.84, 0.92, 20.94], [-4.83, -0.91, 22.1], [-3.23, 1.86, 21.87], [-3.18, 0.04, 22.96], [-6.48, 0.05, 23.03], [-1.87, 0.83, 24.57], [-9.5, -3.63, 7.1], [-8.01, -2.77, 8.58], [-6.38, 0.01, 8.49], [-6.42, -1.85, 9.51], [-9.58, -1.83, 9.63], [-9.63, -3.71, 10.6], [-7.97, -0.91, 10.59], [-8.0, -0.92, 12.65], [-9.6, -3.69, 12.65], [-8.0, -0.92, 14.72], [-9.6, -3.69, 14.72], [-6.4, 0.0, 15.74], [-8.0, -2.77, 15.74], [-9.6, -1.85, 16.77], [-6.4, -1.85, 16.77], [-6.4, -1.85, 18.84], [-9.6, -1.85, 18.84], [-6.37, -1.79, 20.89], [-9.59, -1.87, 20.92], [-9.59, -3.68, 22.02], [-7.99, -0.93, 21.94], [-7.93, -2.8, 22.93], [-11.25, -2.79, 23.0], [-6.51, -3.38, 24.55], [-11.1, -0.86, 7.1], [-9.61, -0.0, 8.58], [-7.98, 2.78, 8.49], [-8.02, 0.92, 9.51], [-11.18, 0.94, 9.63], [-11.23, -0.94, 10.6], [-9.57, 1.87, 10.59], [-9.6, 1.85, 12.65], [-11.2, -0.92, 12.65], [-9.6, 1.85, 14.72], [-11.2, -0.92, 14.72], [-8.0, 2.77, 15.74], [-9.6, 0.0, 15.74], [-11.2, 0.92, 16.77], [-8.0, 0.92, 16.77], [-8.0, 0.92, 18.84], [-11.2, 0.92, 18.84], [-7.99, 0.95, 20.9], [-11.24, 0.95, 20.92], [-11.17, -0.89, 21.92], [-9.63, 1.85, 21.86], [-9.58, 0.03, 22.92], [-12.79, -0.06, 22.98], [-8.28, 0.78, 24.56], [-6.3, 1.91, 7.1], [-4.81, 2.77, 8.58], [-12.78, 0.01, 8.49], [-12.82, -1.85, 9.51], [-15.98, -1.83, 9.63], [-6.43, 1.84, 10.6], [-14.37, -0.91, 10.59], [-14.4, -0.92, 12.65], [-6.4, 1.85, 12.65], [-14.4, -0.92, 14.72], [-6.4, 1.85, 14.72], [-12.8, 0.0, 15.74], [-4.8, 2.77, 15.74], [-16.0, -1.85, 16.77], [-12.8, -1.85, 16.77], [-12.8, -1.85, 18.84], [-6.4, 3.69, 18.84], [-12.77, -1.84, 20.88], [-6.43, 3.71, 20.91], [-6.41, 1.85, 21.98], [-14.38, -0.89, 21.83], [-14.4, -2.67, 22.97], [-8.04, 2.79, 23.01], [-12.56, -1.71, 24.57], [-12.7, 1.91, 7.1], [-11.21, 2.77, 8.58], [-9.58, -5.53, 8.49], [-9.62, 3.69, 9.51], [-3.18, -1.83, 9.63], [-12.82, 1.84, 10.6], [-1.58, -0.91, 10.59], [-11.2, 4.62, 12.65], [-12.8, 1.85, 12.65], [-11.2, 4.62, 14.72], [-12.8, 1.85, 14.72], [-9.6, 5.54, 15.74], [-11.2, 2.77, 15.74], [-12.8, 3.69, 16.77], [-9.6, 3.69, 16.77], [-9.6, 3.69, 18.84], [-12.8, 3.69, 18.84], [-9.6, 3.72, 20.89], [-3.27, -1.86, 20.95], [-12.8, 1.86, 22.12], [-1.65, -0.93, 21.85], [-11.15, 2.82, 22.99], [-4.9, -2.8, 23.0], [-9.66, 3.73, 24.55], [-17.5, -0.86, 7.1], [-16.01, -0.0, 8.58], [-4.79, -2.76, 8.49], [-14.42, 0.92, 9.51], [-7.98, -4.6, 9.63], [-8.03, 4.61, 10.6], [-6.38, -3.68, 10.59], [-16.0, 1.85, 12.65], [-8.0, 4.62, 12.65], [-16.0, 1.85, 14.72], [-8.0, 4.62, 14.72], [-14.4, 2.77, 15.74], [-16.0, 0.0, 15.74], [-17.6, 0.92, 16.77], [-14.4, 0.92, 16.77], [-14.4, 0.92, 18.84], [-17.6, 0.92, 18.84], [-14.33, 0.96, 20.89], [-8.05, -4.63, 20.89], [-17.61, -0.9, 21.94], [-15.99, 1.87, 21.72], [-15.99, 0.04, 22.91], [-9.65, 5.52, 22.99], [-15.59, -1.41, 24.56], [-8.02, 2.52, 37.71], [-9.75, 2.1, 35.51], [-9.26, 3.81, 34.37], [-8.03, 2.53, 33.25], [-9.75, 2.1, 31.07], [-8.02, 2.53, 28.89], [-9.27, 3.79, 27.81], [-9.71, 2.08, 26.67], [-5.07, 1.66, 37.71], [-6.8, 1.25, 35.51], [-6.3, 2.95, 34.37], [-5.07, 1.68, 33.25], [-6.8, 1.25, 31.07], [-5.06, 1.66, 28.87], [-6.32, 2.96, 27.78], [-6.77, 1.29, 26.67], [-2.11, 0.81, 37.71], [-3.84, 0.39, 35.51], [-12.95, -3.44, 34.37], [-2.12, 0.82, 33.25], [-3.84, 0.4, 31.07], [-2.13, 0.83, 28.86], [-12.93, -3.45, 27.73], [-3.81, 0.4, 26.58], [-7.28, -0.47, 37.71], [-9.01, -0.89, 35.51], [-8.52, 0.82, 34.37], [-7.29, -0.46, 33.25], [-9.01, -0.88, 31.07], [-7.27, -0.47, 28.86], [-8.5, 0.81, 27.79], [-9.01, -0.85, 26.63], [-4.33, -1.32, 37.71], [-6.06, -1.74, 35.51], [-5.56, -0.03, 34.37], [-4.33, -1.31, 33.25], [-6.06, -1.73, 31.07], [-4.34, -1.3, 28.84], [-5.56, -0.02, 27.71], [-6.03, -1.73, 26.58], [-10.97, 3.37, 37.71], [-12.7, 2.95, 35.51], [-2.61, -0.88, 34.37], [-10.98, 3.38, 33.25], [-12.7, 2.95, 31.07], [-11.01, 3.36, 28.85], [-2.63, -0.89, 27.7], [-12.73, 2.96, 26.56], [-6.54, -3.45, 37.71], [-8.27, -3.87, 35.51], [-7.78, -2.16, 34.37], [-6.55, -3.44, 33.25], [-8.27, -3.87, 31.07], [-6.54, -3.43, 28.83], [-7.78, -2.15, 27.68], [-8.29, -3.83, 26.6], [-13.19, 1.24, 37.71], [-14.92, 0.82, 35.51], [-14.42, 2.53, 34.37], [-13.19, 1.25, 33.25], [-14.92, 0.82, 31.07], [-13.2, 1.26, 28.84], [-14.42, 2.54, 27.68], [-14.95, 0.79, 26.57], [-10.23, 0.38, 37.71], [-11.96, -0.03, 35.51], [-11.47, 1.68, 34.37], [-10.24, 0.4, 33.25], [-11.96, -0.03, 31.07], [-10.26, 0.4, 28.86], [-11.49, 1.7, 27.68], [-12.0, -0.04, 26.61], [-15.4, -0.89, 37.71], [-7.53, 4.23, 35.51], [-16.64, 0.4, 34.37], [-15.41, -0.88, 33.25], [-7.53, 4.23, 31.07], [-15.41, -0.86, 28.86], [-16.66, 0.41, 27.68], [-7.59, 4.22, 26.66], [-12.45, -1.75, 37.71], [-14.18, -2.16, 35.51], [-13.69, -0.46, 34.37], [-12.46, -1.73, 33.25], [-14.18, -2.16, 31.07], [-12.45, -1.72, 28.87], [-13.68, -0.45, 27.72], [-14.18, -2.16, 26.69], [-9.5, -2.6, 37.71], [-11.23, -3.02, 35.51], [-10.73, -1.31, 34.37], [-9.5, -2.59, 33.25], [-11.22, -3.01, 31.07], [-9.5, -2.58, 28.87], [-10.73, -1.28, 27.72], [-11.23, -3.0, 26.64], [-18.36, -0.04, 37.71], [-0.89, -0.46, 35.51], [-9.99, -4.29, 34.37], [-18.36, -0.03, 33.25], [-0.89, -0.46, 31.07], [-18.36, -0.01, 28.87], [-10.0, -4.28, 27.76], [-0.88, -0.44, 26.7]], "largest_force_eV_per_A": 0.05}, "notes_on_the_results": {"warnings": ["Alone, the slab of AgScO₂ has states deep in its gap, as a face that isn't fully reconstructed does. Its bare levels, the dipole and the work may therefore be far from a real surface's, and so may the line-up where the crystals hardly bond.", "The joined cell has rearranged, moving an atom of Ag in AgScO₂ by 2.2 Å, and another search could end elsewhere.", "Alone, the slab of AgScO₂ has rearranged, moving an atom of Ag by 1.8 Å, much as in the joined cell. Its bare levels are that slab's, and the work is measured against it."]}, "run_times": ["structure search with the learned potential PET-MAD and D3 (248 atoms): 728 s on 16 vCPUs (AMD EPYC).", "r²SCAN+rVV10 potentials and edges of a bulk crystal in our DFT code (4 atoms): 5 s on 16 vCPUs (AMD EPYC).", "HSE06 band edges of a bulk crystal in our DFT code (4 atoms): 9 s on 16 vCPUs (AMD EPYC).", "r²SCAN+rVV10 relaxation of a slab in our DFT code, 5 runs (104 to 248 atoms): 46 to 1,753 s each on 16 vCPUs (Intel Xeon).", "r²SCAN+rVV10 single point of a slab in our DFT code, 2 runs (248 atoms): 344 to 423 s each on 60 vCPUs (AMD EPYC).", "r²SCAN+rVV10 single point of a slab in our DFT code, 3 runs (104 to 144 atoms): 54 to 263 s each on 16 vCPUs (Intel Xeon)."]}